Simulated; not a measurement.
{"property": "how strain changes a point defect's energies", "host": "diamond", "formula": "C", "defect": "Be on a site of C paired with Sn on a site of C", "symbol": "Be_C–Sn_C", "method": "Plane-wave PAW DFT, in a supercell of 256 sites with one k-point away from Γ, Gaussian smearing of 0.01 eV and no symmetry, at 0 K and without vibrations, dispersion or spin–orbit coupling. Each charge starts from its own lowest site, structure and spin, which a search of many sites, rebonded shapes and random moves had found in r²SCAN and HSE06, without strain and with an older build. Other low shapes or spins were tried again here, and any that came lower was taken. HSE06 relaxed the atoms to 0.005 eV/Å without strain, and to 0.01 at each strain of the series. DD-r²SCAN and r²SCAN each moved the atoms again, without strain. Each method has its own lattice and elastic constants, and its cutoff's middle is 390 eV in HSE06, 450 eV in DD-r²SCAN and 450 eV in r²SCAN. DD-r²SCAN is a dielectric-dependent global hybrid on r²SCAN, whose 17.3% of exact exchange is the inverse of r²SCAN's optical permittivity. G₀W₀ gives only the slope of the host's gap, on r²SCAN's orbitals and lattice and among 6×6×6 k-points. Each relaxed cell was searched for lower electronic states, with an open shell's net spin held. A strained one starts from the unstrained structure and magnetic order, so another form may come lower under strain. Dipoles come from the stress less the perfect supercell's, averaged over the defect's own symmetry. Charged formation energies have Kumagai and Oba's correction, with r²SCAN's static permittivity and its slope in the strain. Their dipoles take the band edge's own slope, in place of the program's estimated offset.", "known_error": "Against measurements, and as a share of their mean size, HSE06 missed the volumes of 12 dopants in Si, Ge, GaAs and diamond by 20% on average, the pressure shifts of 16 levels in Si, Ge, GaAs and InP by 19%, and the traceless dipoles of 6 defects in Si and diamond by 26%, with every clear sign right. Most of those levels' shifts are largely the band's own. No other host was checked, and so no oxide or nitride.", "definitions": "Strain and stress are positive in tension. The conventional cell's a lies along x and its b in the plane of x and y, and tensors are listed as xx, yy, zz, yz, xz and xy. The elastic dipole is minus the formation energy's slope in the strain, with the atoms' chemical potentials fixed. The relaxation volume is that energy's slope in the pressure, where 1 Å³ is 6.24 meV/GPa. It's the crystal's change of volume at a fixed number of sites. An atom's listed neighbours are only its nearest, and may leave out bonds that are over about a tenth longer. A charged defect's values depend on where its electrons go, and have the Fermi level tied to the valence band's top unless they name the conduction band. Where a strain splits either edge, dipoles and slopes take its mean, while the series takes the highest valence state and the lowest conduction one. Under biaxial strain the crystal is a film on the named plane with a free face, and under uniaxial stress a bar along the named direction with free sides, both by linear elasticity. Slopes are for the printed orientation under each equivalent plane or direction. The series takes at each sign the one that lowers the energy most, as if the defect could turn. Each charge is oriented and turned by itself, so the difference of two charges' printed slopes needn't be a level's.", "notes": ["By the search it can also take the charge -2, at which it wasn't strained."], "host_crystal": {"space_group": "Fd-3m", "a_b_c_Å": {"HSE06": [3.545, 3.545, 3.545], "DD-r²SCAN": [3.546, 3.546, 3.546], "r²SCAN": [3.56, 3.56, 3.56]}, "volume_per_atom_Å3": {"HSE06": 5.57, "DD-r²SCAN": 5.57, "r²SCAN": 5.64}, "bulk_modulus_GPa": {"HSE06": 471, "DD-r²SCAN": 471, "r²SCAN": 451}, "elastic_constants_in_HSE06_GPa": {"C11": 1138, "C12": 137, "C44": 609}, "band_gap_eV": {"HSE06": 5.33, "DD-r²SCAN": 5.62, "r²SCAN": 4.36}, "gap_under_pressure_meV_per_GPa": {"HSE06": 5.3, "DD-r²SCAN": 5.4, "r²SCAN": 5.1, "G₀W₀": 6.2}, "dipole_to_add_per_unit_charge_for_the_conduction_band_in_HSE06_eV": [2.5, 2.5, 2.5, 0.0, 0.0, 0.0]}, "states": [{"charge": 1, "net_spin_μB": 1, "structure_in_HSE06": {"point_group_within_0.04_Å": "m", "in_words": "One Sn has 3 C at 1.97 to 2.02 Å, 1 Be at 2.07 Å and 3 C at 2.23 to 2.25 Å, and lies 0.49 Å from a site of C, which in the perfect crystal has 4 neighbours at a mean 1.53 Å. One Be lies between the sites, with 6 C at 1.67 to 1.84 Å and 1 Sn at 2.07 Å. A site of C, which in the perfect crystal has 4 neighbours at a mean 1.53 Å, is empty, with 1 Sn at 1.05 Å and 3 C at 1.69 Å from its middle. The largest moments, in μB, are 0.23 on C.", "nearest_atoms_Å": ["Sn -0.62 0.59 -0.59", "Be 0.61 -0.59 0.59", "C 0.95 -0.97 -1.01", "C 0.95 1.01 0.97", "C -1.01 -0.95 0.95", "C 1.81 -1.82 -0.03", "C -0.02 -1.81 1.81", "C 1.81 0.03 1.82", "C -1.88 -0.17 -1.91", "C -1.88 1.91 0.17", "C 0.17 1.91 -1.91"]}, "Bader_charges_and_volumes_in_HSE06": "Sn +1.85 e and 9.6 Å³; Be +1.66 e and 1.2 Å³", "elastic_dipole_eV": {"HSE06": [42.5, 46.0, 46.0, 13.6, -9.2, 9.2], "DD-r²SCAN": [42.7, 46.5, 46.5, 13.7, -9.3, 9.3], "r²SCAN": [42.1, 45.6, 45.6, 13.3, -9.2, 9.2]}, "relaxation_volume_Å3": {"HSE06": 15.3, "DD-r²SCAN": 15.4, "r²SCAN": 15.8}, "relaxation_volume_with_the_Fermi_level_at_the_conduction_band_Å3": {"HSE06": 16.1, "DD-r²SCAN": 16.3, "r²SCAN": 16.6}, "slopes_of_the_formation_energy": {"meV_per_%_of_biaxial_strain": {"(0 0 1), (0 1 0)": {"HSE06": -774, "DD-r²SCAN": -789, "r²SCAN": -779}, "(1 0 0)": {"HSE06": -819, "DD-r²SCAN": -836, "r²SCAN": -822}}, "meV_per_%_of_strain_under_uniaxial_stress": {"[1 1 0], [1 0 -1]": {"HSE06": -476, "DD-r²SCAN": -485, "r²SCAN": -478}, "[1 -1 0], [1 0 1]": {"HSE06": -290, "DD-r²SCAN": -296, "r²SCAN": -291}, "[0 1 1]": {"HSE06": -543, "DD-r²SCAN": -552, "r²SCAN": -540}, "[0 1 -1]": {"HSE06": -268, "DD-r²SCAN": -276, "r²SCAN": -271}}}}, {"charge": 0, "net_spin_μB": 0, "structure_in_HSE06": {"point_group_within_0.04_Å": "3m", "in_words": "One Sn has 3 C at 1.96 Å, 1 Be at 2.06 Å and 3 C at 2.29 Å, and lies 0.41 Å from a site of C, which in the perfect crystal has 4 neighbours at a mean 1.53 Å. One Be lies between the sites, with 3 C at 1.65 Å, 3 C at 1.88 Å and 1 Sn at 2.06 Å. A site of C, which in the perfect crystal has 4 neighbours at a mean 1.53 Å, is empty, with 1 Sn at 1.12 Å and 3 C at 1.68 Å from its middle.", "nearest_atoms_Å": ["Sn 0.61 0.61 0.61", "Be -0.58 -0.58 -0.58", "C -0.99 -0.99 0.97", "C -0.99 0.97 -0.99", "C 0.97 -0.99 -0.99", "C -1.84 -1.84 -0.01", "C -1.84 -0.01 -1.84", "C -0.01 -1.84 -1.84", "C 1.87 -0.21 1.87", "C -0.21 1.87 1.87", "C 1.87 1.87 -0.21"]}, "Bader_charges_and_volumes_in_HSE06": "Sn +1.86 e and 9.5 Å³; Be +1.65 e and 1.2 Å³", "elastic_dipole_eV": {"HSE06": [46.1, 46.1, 46.1, -11.4, -11.4, -11.4], "DD-r²SCAN": [46.5, 46.5, 46.5, -11.5, -11.5, -11.5], "r²SCAN": [45.5, 45.5, 45.5, -11.2, -11.2, -11.2]}, "relaxation_volume_Å3": {"HSE06": 15.7, "DD-r²SCAN": 15.8, "r²SCAN": 16.2}, "slopes_of_the_formation_energy": {"meV_per_%_of_biaxial_strain": {"(0 0 1), (0 1 0), (1 0 0)": {"HSE06": -810, "DD-r²SCAN": -826, "r²SCAN": -812}}, "meV_per_%_of_strain_under_uniaxial_stress": {"[1 1 0], [0 1 1], [1 0 1]": {"HSE06": -286, "DD-r²SCAN": -292, "r²SCAN": -287}, "[1 -1 0], [1 0 -1], [0 1 -1]": {"HSE06": -516, "DD-r²SCAN": -526, "r²SCAN": -514}}}}, {"charge": -1, "net_spin_μB": 1, "structure_in_HSE06": {"point_group_within_0.04_Å": "3m", "in_words": "One Sn has 3 C at 1.92 Å and 1 Be at 1.96 Å, and lies 0.25 Å from a site of C, which in the perfect crystal has 4 neighbours at a mean 1.53 Å. One Be has 3 C at 1.62 Å and 1 Sn at 1.96 Å, and lies 0.68 Å from a site of C, which in the perfect crystal has 4 neighbours at a mean 1.53 Å. The largest moments, in μB, are 0.24 on Sn.", "nearest_atoms_Å": ["Sn 0.56 0.56 0.56", "Be -0.56 -0.56 -0.56", "C -1.16 -1.16 0.82", "C -1.16 0.82 -1.16", "C 0.82 -1.16 -1.16", "C 1.76 -0.35 1.76", "C -0.35 1.76 1.76", "C 1.76 1.76 -0.35"]}, "Bader_charges_and_volumes_in_HSE06": "Sn +1.46 e and 10.5 Å³; Be +1.57 e and 1.4 Å³", "elastic_dipole_eV": {"HSE06": [52.3, 52.3, 52.3, -6.8, -6.8, -6.8], "DD-r²SCAN": [53.0, 53.0, 53.0, -6.8, -6.8, -6.8], "r²SCAN": [51.5, 51.5, 51.5, -6.8, -6.8, -6.8]}, "relaxation_volume_Å3": {"HSE06": 17.8, "DD-r²SCAN": 18.0, "r²SCAN": 18.3}, "relaxation_volume_with_the_Fermi_level_at_the_conduction_band_Å3": {"HSE06": 16.9, "DD-r²SCAN": 17.2, "r²SCAN": 17.5}, "slopes_of_the_formation_energy": {"meV_per_%_of_biaxial_strain": {"(0 0 1), (0 1 0), (1 0 0)": {"HSE06": -920, "DD-r²SCAN": -942, "r²SCAN": -919}}, "meV_per_%_of_strain_under_uniaxial_stress": {"[1 1 0], [0 1 1], [1 0 1]": {"HSE06": -387, "DD-r²SCAN": -397, "r²SCAN": -385}, "[1 -1 0], [1 0 -1], [0 1 -1]": {"HSE06": -524, "DD-r²SCAN": -535, "r²SCAN": -522}}}}], "levels": [{"transition": "(+1/0)", "above_the_valence_band_eV": {"HSE06": 0.45, "DD-r²SCAN": 0.58, "r²SCAN": 0.15}, "growth_of_its_distance_from_the_valence_band_meV_per_GPa": {"HSE06": 3, "DD-r²SCAN": 3, "r²SCAN": 2}, "growth_of_its_distance_from_the_conduction_band_meV_per_GPa": {"HSE06": 3, "DD-r²SCAN": 3, "r²SCAN": 3}}, {"transition": "(0/-1)", "notes": ["In r²SCAN it lies outside the gap."], "above_the_valence_band_eV": {"HSE06": 4.96, "DD-r²SCAN": 5.13, "r²SCAN": 4.37}, "growth_of_its_distance_from_the_valence_band_meV_per_GPa": {"HSE06": 13, "DD-r²SCAN": 14, "r²SCAN": 13}, "growth_of_its_distance_from_the_conduction_band_meV_per_GPa": {"HSE06": -8, "DD-r²SCAN": -8, "r²SCAN": -8}}], "agreement_of_the_methods": "Each of the defect's volumes and slopes has 3 methods. Of the 19 that aren't close to zero, they agree on every sign, and their range is a median 2% of the largest size. They agree on the order of the charges' volumes.", "series_in_HSE06": {"hydrostatic_pressure": {"volume_change_%": [-1.5, 0.0, 1.5], "pressure_GPa": [7.27, 0.0, -6.85], "band_gap_eV": [5.365, 5.327, 5.29], "charge_+1": {"change_in_formation_energy_meV": [680, 0, -665], "the_same_at_the_conduction_band_meV": [718, 0, -702], "mean_distance_from_Sn_to_its_3_nearest_C_Å": [1.981, 1.989, 1.996], "mean_distance_from_Be_to_its_6_nearest_C_Å": [1.747, 1.757, 1.767]}, "charge_0": {"change_in_formation_energy_meV": [698, 0, -684], "mean_distance_from_Sn_to_its_3_nearest_C_Å": [1.948, 1.955, 1.961], "mean_distance_from_Be_to_its_3_nearest_C_Å": [1.647, 1.654, 1.66]}, "charge_-1": {"change_in_formation_energy_meV": [792, 0, -778], "mean_distance_from_Sn_to_its_3_nearest_C_Å": [1.918, 1.924, 1.93], "mean_distance_from_Be_to_its_3_nearest_C_Å": [1.608, 1.616, 1.623]}, "(+1/0)_above_the_valence_band_eV": [0.467, 0.449, 0.43], "(0/-1)_above_the_valence_band_eV": [5.059, 4.965, 4.871]}, "biaxial_strain_on_(0 0 1)_unless_another_is_named": {"strain_%": [-2.0, -1.0, 0.0, 1.0, 2.0], "stress_GPa": [-26.75, -12.89, 0.0, 11.97, 23.08], "volume_change_per_unit_strain": 1.76, "band_gap_eV": [5.068, 5.2, 5.327, 4.951, 4.59], "rise_of_the_valence_top_beyond_its_mean_slope_meV": [146, 69, 0, 130, 254], "what_spin–orbit_coupling_would_add_to_that_rise_meV": [0, 0, 0, -5, -5], "charge_+1": {"plane": ["(0 0 1)", "(0 0 1)", null, "(1 0 0)", "(1 0 0)"], "change_in_formation_energy_meV": [1652, 829, 0, -688, -1378], "the_same_at_the_conduction_band_meV": [1392, 702, 0, -1064, -2115], "mean_distance_from_Sn_to_its_3_nearest_C_Å": [1.97, 1.979, 1.989, 1.998, 2.007], "mean_distance_from_Be_to_its_6_nearest_C_Å": [1.735, 1.746, 1.757, 1.769, 1.782]}, "charge_0": {"change_in_formation_energy_meV": [1621, 810, 0, -810, -1621], "mean_distance_from_Sn_to_its_3_nearest_C_Å": [1.939, 1.947, 1.955, 1.962, 1.97], "mean_distance_from_Be_to_its_3_nearest_C_Å": [1.638, 1.646, 1.654, 1.661, 1.669]}, "charge_-1": {"change_in_formation_energy_meV": [1698, 852, 0, -1048, -2089], "mean_distance_from_Sn_to_its_3_nearest_C_Å": [1.91, 1.917, 1.924, 1.932, 1.939], "mean_distance_from_Be_to_its_3_nearest_C_Å": [1.6, 1.607, 1.616, 1.624, 1.633]}, "(+1/0)_above_the_valence_band_eV": [0.418, 0.43, 0.449, 0.326, 0.206], "(0/-1)_above_the_valence_band_eV": [5.041, 5.006, 4.965, 4.726, 4.497]}, "uniaxial_stress_along_[1 1 0]_unless_another_is_named": {"strain_%": [-1.0, 0.0, 1.0], "stress_GPa": [-12.67, 0.0, 11.93], "volume_change_per_unit_strain": 0.87, "band_gap_eV": [5.246, 5.327, 5.129], "rise_of_the_valence_top_beyond_its_mean_slope_meV": [52, 0, 63], "what_spin–orbit_coupling_would_add_to_that_rise_meV": [-4, 0, -4], "charge_+1": {"direction": ["[0 1 -1]", null, "[0 1 1]"], "change_in_formation_energy_meV": [316, 0, -477], "the_same_at_the_conduction_band_meV": [235, 0, -675], "mean_distance_from_Sn_to_its_3_nearest_C_Å": [1.983, 1.989, 1.993], "mean_distance_from_Be_to_its_6_nearest_C_Å": [1.753, 1.757, 1.764]}, "charge_0": {"direction": ["[1 1 0]", null, "[1 -1 0]"], "change_in_formation_energy_meV": [281, 0, -514], "mean_distance_from_Sn_to_its_3_nearest_C_Å": [1.95, 1.955, 1.958], "mean_distance_from_Be_to_its_3_nearest_C_Å": [1.653, 1.654, 1.661]}, "charge_-1": {"direction": ["[1 1 0]", null, "[1 -1 0]"], "change_in_formation_energy_meV": [331, 0, -586], "mean_distance_from_Sn_to_its_3_nearest_C_Å": [1.921, 1.924, 1.928], "mean_distance_from_Be_to_its_3_nearest_C_Å": [1.614, 1.616, 1.623]}, "(+1/0)_above_the_valence_band_eV": [0.413, 0.449, 0.411], "(0/-1)_above_the_valence_band_eV": [5.015, 4.965, 4.893]}}, "run_times": ["HSE06 relaxation and search for lower states of the perfect supercell, in the DFT code (256 atoms): 571 s on 8 vCPUs (AMD EPYC).", "HSE06 relaxation and search for lower states, in the DFT code, 3 runs (256 atoms): 25 to 50 s each on one H100.", "HSE06 relaxations and searches for lower states under strain of the perfect supercell, in the DFT code, 5 runs (256 atoms): 35 to 60 s each on one H200.", "HSE06 relaxations and searches for lower states under strain of the perfect supercell, in the DFT code, 2 runs (256 atoms): 37 to 60 s each on one H100.", "HSE06 relaxations and searches for lower states under strain, in the DFT code, 3 runs (256 atoms): 136 to 161 s each on one H100.", "r²SCAN relaxation and search for lower states of the perfect supercell, in the DFT code (256 atoms): 114 s on 8 vCPUs (AMD EPYC).", "r²SCAN relaxation, in the DFT code, 2 runs (256 atoms): 78 to 169 s each on 8 vCPUs (AMD EPYC 9755, Intel Xeon 6975P-C).", "DD-r²SCAN relaxation and search for lower states of the perfect supercell, in the DFT code (256 atoms): 37 s on one H200.", "DD-r²SCAN relaxation and search for lower states, in the DFT code, 3 runs (256 atoms): 31 to 42 s each on one H100.", "r²SCAN relaxation and search for lower states, in the DFT code, 3 runs (256 atoms): 126 to 271 s each on 8 vCPUs (AMD EPYC 9755)."]}